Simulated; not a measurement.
{"formula": "La4IrS3", "space_group": "I4/mmm", "property": "plasma frequency and Fermi velocity", "method": {"name": "r²SCAN+rVV10", "program": "The DFT code and BoltzTraP2 26.3.1", "known_error": "In our tests on 28 metals, its plasma frequencies missed the measured ones by 13% in the median and were mostly too high, most of all in the magnets Fe and FeSn, at 1.7 and 2.6 times the measured."}, "notes": ["BoltzTraP2 interpolated the bands from 625 irreducible k-points. The sums over the Fermi surface are at 300 K, without spin–orbit coupling. The plasma frequency is Drude's, unscreened. All electrons are taken to have one mean free path λ, which isn't calculated. Correlations that make electrons heavier are left out."], "structure": {"cell": {"a": 5.967, "c": 11.682}, "sites": [["La", "4c", 0, 0.5, 0], ["La", "4e", 0, 0, 0.2385], ["Ir", "2a", 0, 0, 0], ["S", "2b", 0, 0, 0.5], ["S", "4d", 0, 0.5, 0.25]], "relaxed_in": "r²SCAN+rVV10", "starting_structure": "a guess, made by putting other elements into another crystal's structure, and relaxing or resizing it with learned potentials"}, "values": {"plasma_frequency_eV": 2.9, "rms_fermi_velocity_1e5_m_per_s": 2.91, "resistivity_times_mean_free_path_1e-16_ohm_m2": 19.0, "lowest_plasma_frequency_eV": 2.29, "highest_plasma_frequency_eV": 3.16, "resistivity_times_mean_free_path_along_best_axis_1e-16_ohm_m2": 17.2, "resistivity_times_mean_free_path_along_worst_axis_1e-16_ohm_m2": 23.9}, "ground_state": {"method": "r²SCAN+rVV10", "program": "dft", "energy_above_hull_meV_per_atom": 42, "magnetic_order": "none"}, "notes_on_the_results": {"notes": ["The plasma frequency is 3.16 eV in the ab plane and 2.29 along c, with a root mean square of 2.90. On their own k-mesh, these sums have 0.98 states per eV and atom at the Fermi level.", "The resistivity times λ is 17.2 × 10⁻¹⁶ Ω m² in the ab plane and 23.9 along c, with a harmonic mean of 19.0."]}, "run_times": {"this_property": ["r²SCAN+rVV10 single point with band energies (8 atoms, 245 k-points, bands at 46 k-points): 16 s on 4 vCPUs (AMD EPYC).", "r²SCAN+rVV10 single point with band energies, 6 runs (8 atoms, 245 k-points): from 10 s (bands at 100 k-points) to 24 s (bands at 320 k-points) on 16 vCPUs (AMD EPYC), summing to 1.8 min.", "BoltzTraP2, band interpolation and Boltzmann transport, 4 runs (8 atoms, 4 bands): from 2 s (100 irreducible k-points) to 6 s (625 irreducible k-points) on 4 vCPUs (AMD EPYC), summing to 14 s.", "Together these used 31 vCPU-minutes."]}}